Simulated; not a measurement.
{"formula": "LaAlSn", "space_group": "P-6m2", "property": "plasma frequency and Fermi velocity", "method": {"name": "r²SCAN", "program": "The DFT code and BoltzTraP2 26.3.1", "known_error": "In our tests on 28 metals, its plasma frequencies missed the measured ones by 13% in the median and were mostly too high, most of all in the magnets Fe and FeSn, at 1.7 and 2.6 times the measured."}, "notes": ["BoltzTraP2 interpolated the bands from 8700 irreducible k-points. The sums over the Fermi surface are at 300 K, without spin–orbit coupling. The plasma frequency is Drude's, unscreened. All electrons are taken to have one mean free path λ, which isn't calculated. Correlations that make electrons heavier are left out."], "values": {"plasma_frequency_eV": 1.84, "rms_fermi_velocity_1e5_m_per_s": 4.49, "resistivity_times_mean_free_path_1e-16_ohm_m2": 74.3, "lowest_plasma_frequency_eV": 1.64, "highest_plasma_frequency_eV": 1.93, "resistivity_times_mean_free_path_along_best_axis_1e-16_ohm_m2": 70.6, "resistivity_times_mean_free_path_along_worst_axis_1e-16_ohm_m2": 83.1}, "structure": {"cell": {"a": 4.583, "c": 4.422}, "sites": [["La", "1a", 0, 0, 0], ["Al", "1d", "1/3", "2/3", 0.5], ["Sn", "1f", "2/3", "1/3", 0.5]], "relaxed_in": "r²SCAN", "starting_structure": "a guess, made by putting other elements into a known structure and scaling its cell"}, "ground_state": {"method": "r²SCAN", "program": "dft", "energy_above_hull_meV_per_atom": 11, "magnetic_order": "none"}, "notes_on_the_results": {"notes": ["The plasma frequency is 1.93 eV in the ab plane and 1.64 along c, with a root mean square of 1.84. On their own k-mesh, these sums have 0.17 states per eV and atom at the Fermi level.", "The resistivity times λ is 70.6 × 10⁻¹⁶ Ω m² in the ab plane and 83.1 along c, with a harmonic mean of 74.3.", "The remaining notes are on the crystal's structure and ground state.", "The crystal lies 11 meV per atom above another structure of this formula, one built by analogy with a form of LaAlGe, in space group I4_1md."]}, "run_times": {"this_property": ["r²SCAN single point with band energies, 8 runs (3 atoms, 9×9×9 k-mesh): from 7 s (bands at 192 k-points) to 15 s (bands at 320 k-points) on 4 vCPUs (AMD EPYC), summing to 94 s.", "r²SCAN single point with band energies, 4 runs (3 atoms, 9×9×9 k-mesh): from 8 s (bands at 1,200 k-points) to 20 s (bands at 4,350 k-points) on 16 vCPUs (AMD EPYC), summing to 64 s.", "BoltzTraP2, band interpolation and Boltzmann transport, 4 runs (3 atoms, 3 bands): from 4 s (84 irreducible k-points) to 15 s (1,200 irreducible k-points) on 4 vCPUs (AMD EPYC), summing to 28 s.", "BoltzTraP2, band interpolation and Boltzmann transport, 2 runs (3 atoms, 3 bands): 66 s (3,234 irreducible k-points) and 8.1 min (8,700 irreducible k-points) on 32 vCPUs (AMD EPYC).", "Together these used 5.3 vCPU-hours."]}}